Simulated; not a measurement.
{"material": "P6/mmm Li₃N(10-10) on F-43m TiPtGe(100)", "family": "junctions of semiconductors and insulators", "design": {"substrate": "TiPtGe", "film": "Li3N", "fit": 1}, "method": "One abrupt interface between two stoichiometric slabs in vacuum, at 0 K, with the film strained to the substrate. Indices are on the axes of each space group's standard setting. Each crystal was relaxed beforehand in r²SCAN+rVV10 in VASP. The learned potential PET-MAD ranked its faces and endings, and with D3 chose the arrangement, and but for magnetic metals and some other magnets set the film's thinning and inner displacements and each slab's far face, which DFT holds as they are. r²SCAN+rVV10 in our DFT code (PAW, 480 eV, dipole correction) relaxed up to 6 Å on each side of the interface, and the same atoms of each slab alone, for up to three pairs of endings. The values are those of the pair with the highest work of separation less the cost of its two cuts, which is the potential's less what the bare slabs gain in DFT. Band edges are those of the unstrained bulk crystals in HSE06, plus any spin–orbit shift from r²SCAN in VASP, lined up by the atoms' potentials in each slab's middle, and followed to the interface along any field there.", "check_against_measurements": {"summary": "The valence offsets were compared with published measurements on 103 pairs, whatever face was measured, and the conduction offsets on 40, many of them derived from measured gaps. They were 0.91 and 0.93 eV off (root mean square). Half of the valence offsets were within 0.38 eV, but 19 missed by over 1 eV, and the worst by 3.9 eV. Sorted afterwards, those with a face that is said to be made neutral by a partly filled plane, or with a warning of a field, did no better than predicting no change, and those with a gap of over 6 eV were about 1.2 eV off. The work and the dipole are unchecked. About a fifth of the library was added after this comparison: most of its magnets, ordered alloys and semimetals, every crystal of over 24 atoms, and those with Pr, Nd or a noble gas.", "properties": {"valence offset": {"bar": "missed, with a mean error in a change of 0.92 eV, against a bar of 0.35 and 1.76 for predicting no change", "least_change_taken_as_resolved": "0.95 eV"}, "conduction offset": {"bar": "missed, with a mean error in a change of 0.70 eV, against a bar of 0.35 and 1.42 for predicting no change", "least_change_taken_as_resolved": "0.95 eV"}}}, "known_limit": "Our DFT code often warns that a k-mesh, which is shifted off Γ, lacks the crystal's symmetry. For 107 bulk crystals with that warning, the HSE06 gaps were within 0.1 eV of VASP's. Its effect on the slabs is untested.", "warnings": ["Nothing tests how far the two crystals would react in time, or whether this interface could be grown. Other faces, endings or oxygen contents can give very different values."], "caution": "Some of these results are doubtful; see the notes after them.", "substrate": {"formula": "TiPtGe", "space_group": "F-43m", "lattice_lengths_A": [5.937, 5.937, 5.937], "face": "(100)", "cells_in_the_ending": 2, "outer_planes_before_relaxing": "Pt, Ti₂Ge₂ at 1.5 Å, Pt₂ at 3.0 Å", "on_the_relaxed_bare_face": "each element's outermost atom lies at a depth of 0.0 Å for Pt, 1.0 Å for Ge and 1.1 Å for Ti", "hse06_gap_eV": 1.5, "r2scan_rvv10_gap_without_spin_orbit_coupling_eV": 1.1, "spin_orbit_coupling_included": true, "bare_ionisation_energy_eV": 4.92, "bare_electron_affinity_eV": 3.42}, "film": {"formula": "Li3N", "space_group": "P6/mmm", "lattice_lengths_A": [3.611, 3.611, 3.853], "face": "(10-10)", "cells_in_the_ending": 1, "outer_planes_before_relaxing": "Li, LiN at 1.0 Å, Li at 2.1 Å", "on_the_relaxed_bare_face": "each element's outermost atom lies at a depth of 0.0 Å for Li and 1.0 Å for N", "note": "The lattice lengths are the unstrained crystal's, and the bare levels the strained film's.", "hse06_gap_eV": 2.01, "r2scan_rvv10_gap_without_spin_orbit_coupling_eV": 1.44, "spin_orbit_coupling_included": false, "bare_ionisation_energy_eV": 3.33, "bare_electron_affinity_eV": 1.32}, "fit": "5 cells of Li₃N(10-10) on 4 of TiPtGe(100), with [1-21-6] along [01-1], in 70.5 Å² and 256 atoms; the film is strained by +4.0% and −2.5% in the plane and −0.1% along its normal", "values": {"valence_offset_eV": -1.29, "conduction_offset_eV": -0.78, "work_of_separation_J_per_m2": 1.96, "shortest_distance_across_A": 1.84, "interface_dipole_eV": -2.88, "alignment": "staggered (type II), with the lower conduction edge in Li₃N and the higher valence edge in TiPtGe"}, "standard_errors": {}, "definitions": {"valence_offset_eV": "The film's valence edge less the substrate's.", "conduction_offset_eV": "The film's conduction edge less the substrate's.", "work_of_separation_J_per_m2": "The energy to part the interface into two relaxed slabs, with the film still strained.", "shortest_distance_across_A": "The shortest distance between an atom of the substrate and one of the film.", "interface_dipole_eV": "How far joining raises the film's levels against the substrate's, from where a common vacuum level puts them."}, "search": ["the learned potential PET-MAD, with D3's dispersion, relaxed 32 placings, and has a work of separation of 2.19 J/m² for this one", "TiPtGe(100) is made neutral by a partly filled outer plane, and ends, before relaxing and in 2 cells of its face, in Pt, Ti₂Ge₂ at 1.5 Å, Pt₂ at 3.0 Å", "Li₃N ends, before relaxing and in one cell of its face, in Li, LiN at 1.0 Å, Li at 2.1 Å"], "other_endings": [], "bonding": "shortest distance across 1.84 Å (N–Ti, the film's atom first); contacts within 1.17 times their covalent radii and 0.7 Å of both atoms' shortest: N–Ti 2.8 per nm² at 1.84–1.86 Å, N–Pt 1.4 per nm² at 2.10 Å, Li–Ge 14.2 per nm² at 2.46–2.89 Å, Li–Pt 9.9 per nm² at 2.53–2.98 Å, Li–Ti 7.1 per nm² at 2.70–3.31 Å", "structure": {"cell_A": [[0.0, 8.396, 0.0], [-8.396, 0.0, 0.0], [0.0, 0.0, 61.44]], "symbols": "Pt Ti Ge Ti Ge Pt Pt Ti Ge Ti Ge Pt Pt Ti Ge Ti Ge Pt Pt Ti Ge Ti Ge Pt Pt Ti Ge Ti Ge Pt Pt Ti Ge Ti Ge Pt Pt Ti Ge Ti Ge Pt Pt Ti Ge Ti Ge Pt Pt Ti Ge Ti Ge Pt Pt Ti Ge Ti Ge Pt Pt Ti Ge Ti Ge Pt Pt Ti Ge Ti Ge Pt Pt Ti Ge Ti Ge Pt Pt Ti Ge Ti Ge Pt Pt Ti Ge Ti Ge Pt Pt Ti Ge Ti Ge Pt Li Li N Li Li Li N Li Li Li N Li Li Li N Li Li Li N Li Li Li N Li Li Li N Li Li Li N Li Li Li N Li Li Li N Li Li Li N Li Li Li N Li Li Li N Li Li Li N Li Li Li N Li Li Li N Li Li Li N Li Li Li N Li Li Li N Li Li Li N Li Li Li N Li Li Li N Li Li Li N Li Li Li N Li Li Li N Li Li Li N Li Li Li N Li Li Li N Li Li Li N Li Li Li N Li Li Li N Li Li Li N Li Li Li N Li Li Li N Li Li Li N Li Li Li N Li Li Li N Li Li Li N Li Li Li N Li Li Li N Li", "substrate_atoms": 96, "positions_from_the_learned_potential_A": [[-0.01, 6.29, 6.86], [-2.3, 6.3, 7.95], [-0.0, 4.06, 7.86], [-1.91, 2.1, 7.95], [-4.2, 4.32, 7.86], [-2.1, 4.2, 9.42], [-6.3, 4.19, 9.42], [-0.0, 0.01, 10.87], [-2.1, 2.1, 10.89], [-8.4, 4.19, 10.87], [-2.1, 6.29, 10.89], [0.0, 6.3, 12.36], [0.0, 2.1, 12.36], [-2.1, 6.3, 13.84], [0.0, 4.2, 13.84], [-2.1, 2.1, 13.84], [0.0, 0.0, 13.84], [-2.1, 4.2, 15.32], [-6.3, 4.2, 15.32], [-0.0, 0.0, 16.81], [-2.1, 2.1, 16.81], [0.0, 4.2, 16.81], [-2.1, 6.3, 16.81], [-0.0, 6.3, 18.29], [-0.0, 2.1, 18.29], [-6.3, 2.1, 19.78], [0.0, 4.2, 19.78], [-2.1, 2.1, 19.78], [0.0, 0.0, 19.78], [-2.1, 4.2, 21.26], [-6.3, 4.2, 21.26], [-0.0, 0.0, 22.75], [-2.1, 2.1, 22.75], [0.0, 4.2, 22.75], [-2.1, 6.3, 22.75], [0.0, 6.3, 24.23], [0.0, 2.1, 24.23], [-6.28, 2.06, 25.76], [-8.38, 4.2, 25.68], [-6.28, 6.24, 25.74], [-8.36, 8.39, 25.65], [-2.1, 4.26, 27.17], [-6.3, 4.14, 27.22], [-0.11, 0.11, 28.64], [-1.97, 2.11, 28.55], [-0.06, 4.18, 28.63], [-6.28, 1.96, 28.67], [-8.27, 2.24, 30.22], [-4.2, 2.09, 6.86], [-6.49, 2.1, 7.95], [-4.2, 8.26, 7.86], [-6.11, 6.3, 7.95], [-0.0, 0.12, 7.86], [-6.3, 8.39, 9.42], [-2.1, 8.39, 9.42], [-4.2, 4.2, 10.87], [-6.3, 6.29, 10.89], [-4.2, 8.39, 10.87], [-6.3, 2.1, 10.89], [-4.2, 2.1, 12.36], [-4.2, 6.3, 12.36], [-6.3, 2.1, 13.84], [-4.2, 0.0, 13.84], [-6.3, 6.3, 13.84], [-4.2, 4.2, 13.84], [-6.3, 0.0, 15.32], [-2.1, 0.0, 15.32], [-4.2, 4.2, 16.81], [-6.3, 6.3, 16.81], [-4.2, 0.0, 16.81], [-6.3, 2.1, 16.81], [-4.2, 2.1, 18.29], [-4.2, 6.3, 18.29], [-2.1, 6.3, 19.78], [-4.2, 0.0, 19.78], [-6.3, 6.3, 19.78], [-4.2, 4.2, 19.78], [-6.3, 0.0, 21.26], [-2.1, 0.0, 21.26], [-4.2, 4.2, 22.75], [-6.3, 6.3, 22.75], [-4.2, 0.0, 22.75], [-6.3, 2.1, 22.75], [-4.2, 2.1, 24.23], [-4.2, 6.3, 24.23], [-2.12, 6.32, 25.69], [-4.22, 0.0, 25.73], [-2.12, 2.17, 25.68], [-4.21, 4.2, 25.72], [-6.34, 8.32, 27.2], [-2.06, 0.08, 27.05], [-4.15, 3.62, 28.81], [-6.9, 6.24, 28.67], [-3.92, 0.53, 29.45], [-2.03, 6.46, 28.54], [-4.49, 6.57, 29.05], [-0.56, 2.32, 54.58], [-3.07, 3.16, 53.62], [-2.24, 1.48, 53.54], [-3.92, 0.63, 52.47], [-2.25, 1.48, 51.5], [-1.4, 4.0, 50.45], [-0.55, 2.32, 50.44], [-2.23, 1.48, 49.41], [-0.56, 2.32, 48.4], [-3.07, 3.16, 47.34], [-2.23, 1.48, 47.34], [-3.91, 0.64, 46.28], [-2.23, 1.48, 45.28], [-1.39, 4.0, 44.22], [-0.56, 2.32, 44.22], [-2.23, 1.48, 43.16], [-0.56, 2.32, 42.15], [-3.07, 3.16, 41.1], [-2.23, 1.48, 41.1], [-3.91, 0.64, 40.04], [-2.23, 1.48, 39.03], [-1.39, 4.0, 37.97], [-0.56, 2.32, 37.97], [-2.23, 1.48, 36.91], [-0.56, 2.32, 35.91], [-3.2, 3.19, 34.86], [-2.37, 1.48, 34.84], [-4.1, 0.98, 33.87], [-2.21, 0.97, 32.72], [-0.91, 4.13, 31.84], [-0.81, 2.18, 32.03], [-2.6, 2.4, 31.0], [-7.27, 7.35, 54.58], [-1.4, 8.2, 53.62], [-0.56, 6.52, 53.54], [-2.24, 5.67, 52.47], [-0.57, 6.52, 51.5], [-8.11, 0.64, 50.45], [-7.27, 7.36, 50.44], [-0.55, 6.52, 49.41], [-7.27, 7.36, 48.4], [-1.39, 8.2, 47.34], [-0.56, 6.52, 47.34], [-2.23, 5.68, 46.28], [-0.56, 6.52, 45.28], [-8.11, 0.64, 44.22], [-7.27, 7.36, 44.22], [-0.55, 6.52, 43.16], [-7.27, 7.36, 42.15], [-1.39, 8.2, 41.1], [-0.56, 6.52, 41.1], [-2.23, 5.68, 40.04], [-0.56, 6.52, 39.03], [-8.11, 0.64, 37.97], [-7.27, 7.36, 37.97], [-0.55, 6.52, 36.91], [-7.27, 7.36, 35.91], [-1.4, 8.25, 34.95], [-0.53, 6.58, 34.96], [-2.22, 5.9, 33.84], [-0.33, 6.45, 32.97], [-8.25, 0.44, 32.0], [-7.17, 7.32, 31.94], [-0.33, 6.44, 30.8], [-5.59, 3.99, 54.58], [-8.11, 4.84, 53.62], [-7.27, 3.16, 53.54], [-0.56, 2.31, 52.47], [-7.29, 3.16, 51.5], [-6.43, 5.68, 50.45], [-5.59, 4.0, 50.44], [-7.27, 3.16, 49.41], [-5.59, 4.0, 48.4], [-8.11, 4.84, 47.34], [-7.27, 3.16, 47.34], [-0.55, 2.32, 46.28], [-7.27, 3.16, 45.28], [-6.43, 5.68, 44.22], [-5.59, 4.0, 44.22], [-7.27, 3.16, 43.16], [-5.59, 4.0, 42.15], [-8.11, 4.84, 41.1], [-7.27, 3.16, 41.1], [-0.55, 2.32, 40.04], [-7.27, 3.16, 39.03], [-6.43, 5.68, 37.97], [-5.59, 4.0, 37.97], [-7.27, 3.16, 36.91], [-5.59, 4.0, 35.91], [-8.16, 4.88, 34.9], [-7.28, 3.22, 34.81], [-1.04, 2.51, 33.86], [-7.51, 2.73, 32.9], [-6.01, 6.02, 31.26], [-4.26, 3.87, 30.6], [-6.25, 4.03, 30.21], [-3.91, 0.64, 54.58], [-6.43, 1.48, 53.62], [-5.59, 8.2, 53.54], [-7.28, 7.35, 52.47], [-5.61, 8.2, 51.5], [-4.75, 2.32, 50.45], [-3.91, 0.64, 50.44], [-5.59, 8.2, 49.41], [-3.91, 0.64, 48.4], [-6.43, 1.48, 47.34], [-5.59, 8.2, 47.34], [-7.27, 7.36, 46.28], [-5.59, 8.2, 45.28], [-4.75, 2.32, 44.22], [-3.91, 0.64, 44.22], [-5.59, 8.2, 43.16], [-3.91, 0.64, 42.15], [-6.43, 1.48, 41.1], [-5.59, 8.2, 41.1], [-7.27, 7.36, 40.04], [-5.59, 8.2, 39.03], [-4.75, 2.32, 37.97], [-3.91, 0.64, 37.97], [-5.59, 8.2, 36.91], [-3.91, 0.64, 35.91], [-6.47, 1.53, 34.9], [-5.52, 8.31, 34.81], [-7.08, 7.48, 33.85], [-5.41, 8.12, 32.53], [-5.07, 2.22, 31.24], [-3.87, 0.67, 31.3], [-6.39, 8.19, 30.39], [-2.23, 5.67, 54.58], [-4.75, 6.52, 53.62], [-3.91, 4.84, 53.54], [-5.6, 3.99, 52.47], [-3.93, 4.84, 51.5], [-3.07, 7.36, 50.45], [-2.23, 5.68, 50.44], [-3.91, 4.84, 49.41], [-2.23, 5.68, 48.4], [-4.75, 6.52, 47.34], [-3.91, 4.84, 47.34], [-5.59, 4.0, 46.28], [-3.91, 4.84, 45.28], [-3.07, 7.36, 44.22], [-2.23, 5.68, 44.22], [-3.91, 4.84, 43.16], [-2.23, 5.68, 42.15], [-4.75, 6.52, 41.1], [-3.91, 4.84, 41.1], [-5.59, 4.0, 40.04], [-3.91, 4.84, 39.03], [-3.07, 7.36, 37.97], [-2.23, 5.68, 37.97], [-3.91, 4.84, 36.91], [-2.23, 5.68, 35.91], [-4.68, 6.62, 34.78], [-3.99, 4.87, 34.76], [-5.72, 4.28, 33.86], [-3.54, 4.68, 32.55], [-2.94, 7.2, 31.33], [-1.86, 5.73, 31.99], [-2.75, 5.11, 30.46]], "relaxed_positions_A": [[-0.01, 6.29, 6.86], [-2.3, 6.3, 7.95], [-0.0, 4.06, 7.86], [-1.91, 2.1, 7.95], [-4.2, 4.32, 7.86], [-2.1, 4.2, 9.42], [-6.3, 4.19, 9.42], [-0.0, 0.01, 10.87], [-2.1, 2.1, 10.89], [-8.4, 4.19, 10.87], [-2.1, 6.29, 10.89], [0.0, 6.3, 12.36], [0.0, 2.1, 12.36], [-2.1, 6.3, 13.84], [0.0, 4.2, 13.84], [-2.1, 2.1, 13.84], [0.0, 0.0, 13.84], [-2.1, 4.2, 15.32], [-6.3, 4.2, 15.32], [0.0, 0.0, 16.81], [-2.1, 2.1, 16.81], [0.0, 4.2, 16.81], [-2.1, 6.3, 16.81], [0.0, 6.3, 18.29], [0.0, 2.1, 18.29], [-6.3, 2.1, 19.78], [0.0, 4.2, 19.78], [-2.1, 2.1, 19.78], [0.0, 0.0, 19.78], [-2.1, 4.2, 21.26], [-6.3, 4.2, 21.26], [0.0, 0.0, 22.75], [-2.1, 2.1, 22.75], [0.0, 4.2, 22.75], [-2.1, 6.3, 22.75], [0.0, 6.3, 24.23], [0.0, 2.1, 24.23], [-6.28, 2.07, 25.72], [-8.39, 4.21, 25.69], [-6.27, 6.26, 25.73], [-8.39, 8.39, 25.69], [-2.1, 4.23, 27.17], [-6.3, 4.13, 27.2], [-0.06, 0.12, 28.65], [-2.06, 2.15, 28.59], [-0.02, 4.18, 28.64], [-6.29, 2.02, 28.71], [-8.31, 2.17, 30.25], [-4.2, 2.09, 6.86], [-6.49, 2.1, 7.95], [-4.2, 8.26, 7.86], [-6.11, 6.3, 7.95], [-0.0, 0.12, 7.86], [-6.3, 8.39, 9.42], [-2.1, 8.39, 9.42], [-4.2, 4.2, 10.87], [-6.3, 6.29, 10.89], [-4.2, 8.39, 10.87], [-6.3, 2.1, 10.89], [-4.2, 2.1, 12.36], [-4.2, 6.3, 12.36], [-6.3, 2.1, 13.84], [-4.2, 0.0, 13.84], [-6.3, 6.3, 13.84], [-4.2, 4.2, 13.84], [-6.3, 0.0, 15.32], [-2.1, 0.0, 15.32], [-4.2, 4.2, 16.81], [-6.3, 6.3, 16.81], [-4.2, 0.0, 16.81], [-6.3, 2.1, 16.81], [-4.2, 2.1, 18.29], [-4.2, 6.3, 18.29], [-2.1, 6.3, 19.78], [-4.2, 0.0, 19.78], [-6.3, 6.3, 19.78], [-4.2, 4.2, 19.78], [-6.3, 0.0, 21.26], [-2.1, 0.0, 21.26], [-4.2, 4.2, 22.75], [-6.3, 6.3, 22.75], [-4.2, 0.0, 22.75], [-6.3, 2.1, 22.75], [-4.2, 2.1, 24.23], [-4.2, 6.3, 24.23], [-2.14, 6.31, 25.7], [-4.22, 0.01, 25.72], [-2.12, 2.14, 25.7], [-4.21, 4.2, 25.74], [-6.32, 8.38, 27.2], [-2.11, 0.05, 27.12], [-4.25, 3.78, 28.94], [-6.64, 6.23, 28.63], [-4.02, 0.62, 29.38], [-1.76, 6.39, 28.59], [-4.22, 6.75, 28.4], [-0.54, 2.3, 54.7], [-3.06, 3.14, 53.74], [-2.22, 1.46, 53.65], [-3.91, 0.62, 52.59], [-2.24, 1.46, 51.62], [-1.38, 3.99, 50.56], [-0.54, 2.31, 50.56], [-2.22, 1.46, 49.52], [-0.54, 2.31, 48.52], [-3.06, 3.15, 47.46], [-2.22, 1.47, 47.46], [-3.9, 0.63, 46.4], [-2.22, 1.47, 45.39], [-1.38, 3.98, 44.33], [-0.54, 2.31, 44.33], [-2.22, 1.46, 43.27], [-0.54, 2.31, 42.27], [-3.06, 3.15, 41.21], [-2.22, 1.47, 41.21], [-3.9, 0.63, 40.15], [-2.22, 1.47, 39.15], [-1.38, 3.98, 38.09], [-0.54, 2.31, 38.09], [-2.22, 1.46, 37.03], [-0.54, 2.31, 36.02], [-3.17, 3.18, 34.96], [-2.36, 1.47, 34.97], [-4.11, 0.95, 34.04], [-2.22, 1.0, 32.87], [-0.96, 4.09, 31.82], [-0.84, 2.1, 32.13], [-2.52, 2.25, 31.03], [-7.26, 7.34, 54.7], [-1.38, 8.18, 53.74], [-0.54, 6.5, 53.65], [-2.23, 5.65, 52.59], [-0.56, 6.5, 51.62], [-8.1, 0.63, 50.56], [-7.26, 7.34, 50.56], [-0.54, 6.5, 49.52], [-7.26, 7.34, 48.52], [-1.38, 8.18, 47.46], [-0.54, 6.5, 47.46], [-2.22, 5.66, 46.4], [-0.54, 6.5, 45.39], [-8.1, 0.63, 44.33], [-7.26, 7.34, 44.33], [-0.54, 6.5, 43.27], [-7.26, 7.34, 42.27], [-1.38, 8.18, 41.21], [-0.54, 6.5, 41.21], [-2.22, 5.66, 40.15], [-0.54, 6.5, 39.15], [-8.1, 0.63, 38.09], [-7.26, 7.34, 38.09], [-0.54, 6.5, 37.03], [-7.26, 7.34, 36.02], [-1.35, 8.24, 35.01], [-0.51, 6.57, 35.07], [-2.2, 5.92, 33.92], [-0.28, 6.42, 33.03], [-8.24, 0.32, 31.98], [-6.98, 7.18, 32.0], [-0.04, 6.29, 30.83], [-5.58, 3.98, 54.7], [-8.1, 4.82, 53.74], [-7.26, 3.14, 53.65], [-0.55, 2.3, 52.59], [-7.27, 3.14, 51.62], [-6.42, 5.66, 50.56], [-5.58, 3.99, 50.56], [-7.26, 3.14, 49.52], [-5.58, 3.99, 48.52], [-8.1, 4.82, 47.46], [-7.26, 3.14, 47.46], [-0.54, 2.3, 46.4], [-7.26, 3.15, 45.39], [-6.42, 5.66, 44.33], [-5.58, 3.98, 44.33], [-7.26, 3.14, 43.27], [-5.58, 3.99, 42.27], [-8.1, 4.82, 41.21], [-7.26, 3.14, 41.21], [-0.54, 2.3, 40.15], [-7.26, 3.15, 39.15], [-6.42, 5.66, 38.09], [-5.58, 3.98, 38.09], [-7.26, 3.14, 37.03], [-5.58, 3.99, 36.02], [-8.15, 4.85, 34.96], [-7.3, 3.18, 34.91], [-0.98, 2.49, 33.95], [-7.52, 2.64, 32.88], [-5.43, 6.06, 31.0], [-4.43, 4.08, 30.74], [-6.44, 4.02, 30.48], [-3.9, 0.62, 54.7], [-6.42, 1.46, 53.74], [-5.58, 8.18, 53.65], [-7.27, 7.33, 52.59], [-5.59, 8.18, 51.62], [-4.74, 2.31, 50.56], [-3.9, 0.63, 50.56], [-5.58, 8.18, 49.52], [-3.9, 0.63, 48.52], [-6.42, 1.47, 47.46], [-5.58, 8.18, 47.46], [-7.26, 7.34, 46.4], [-5.58, 8.18, 45.39], [-4.74, 2.31, 44.33], [-3.9, 0.63, 44.33], [-5.58, 8.18, 43.27], [-3.9, 0.63, 42.27], [-6.42, 1.47, 41.21], [-5.58, 8.18, 41.21], [-7.26, 7.34, 40.15], [-5.58, 8.18, 39.15], [-4.74, 2.31, 38.09], [-3.9, 0.63, 38.09], [-5.58, 8.18, 37.03], [-3.9, 0.63, 36.02], [-6.49, 1.48, 34.97], [-5.51, 8.28, 34.97], [-6.98, 7.41, 33.92], [-5.34, 8.08, 32.58], [-5.05, 2.25, 31.23], [-3.93, 0.62, 31.24], [-6.41, 8.21, 30.48], [-2.22, 5.66, 54.7], [-4.74, 6.5, 53.74], [-3.9, 4.82, 53.65], [-5.59, 3.98, 52.59], [-3.91, 4.82, 51.62], [-3.06, 7.34, 50.56], [-2.22, 5.66, 50.56], [-3.9, 4.82, 49.52], [-2.22, 5.67, 48.52], [-4.74, 6.5, 47.46], [-3.9, 4.82, 47.46], [-5.58, 3.98, 46.4], [-3.9, 4.83, 45.39], [-3.06, 7.34, 44.33], [-2.22, 5.66, 44.33], [-3.9, 4.82, 43.27], [-2.22, 5.67, 42.27], [-4.74, 6.5, 41.21], [-3.9, 4.82, 41.21], [-5.58, 3.98, 40.15], [-3.9, 4.83, 39.15], [-3.06, 7.34, 38.09], [-2.22, 5.66, 38.09], [-3.9, 4.82, 37.03], [-2.22, 5.67, 36.02], [-4.67, 6.6, 34.88], [-3.98, 4.86, 34.91], [-5.73, 4.27, 33.92], [-3.53, 4.7, 32.61], [-2.66, 7.38, 31.25], [-1.87, 5.79, 32.06], [-2.78, 5.21, 30.5]], "largest_force_eV_per_A": 0.055}, "notes_on_the_results": {"warnings": ["Alone, the slab of TiPtGe has states deep in its gap, as a face that isn't fully reconstructed does. Its bare levels, the dipole and the work may therefore be far from a real surface's, and so may the line-up where the crystals hardly bond.", "The joined cell has next to no gap in r²SCAN, so the offsets depend on how the states there are filled.", "The joined cell has rearranged, moving an atom of Pt in TiPtGe by 1.8 Å and an atom of N in Li₃N by 1.6 Å, and another search could end elsewhere."]}, "run_times": ["structure search with the learned potential PET-MAD and D3 (256 atoms): 657 s on 16 vCPUs (AMD EPYC).", "r²SCAN+rVV10 potentials and edges of a bulk crystal in our DFT code, 2 runs (3 to 4 atoms): 4 to 5 s each on 16 vCPUs (AMD EPYC).", "HSE06 band edges of a bulk crystal in our DFT code, 2 runs (3 to 4 atoms): 6 to 8 s each on 16 vCPUs (AMD EPYC).", "r²SCAN+rVV10 relaxation of a slab in our DFT code, 3 runs (96 to 256 atoms): 29 to 1,152 s each on 16 vCPUs (AMD EPYC, Intel Xeon).", "r²SCAN+rVV10 single point of a slab in our DFT code (256 atoms): 394 s on 60 vCPUs (Intel Xeon).", "r²SCAN+rVV10 single point of a slab in our DFT code, 2 runs (96 to 160 atoms): 76 to 171 s each on 16 vCPUs (AMD EPYC, Intel Xeon)."]}